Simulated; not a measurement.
{"formula": "Sr3Rh7P2", "space_group": "R-3m", "property": "plasma frequency and Fermi velocity", "method": {"name": "r²SCAN", "program": "The DFT code and BoltzTraP2 26.3.1", "known_error": "In our tests on 28 metals, its plasma frequencies missed the measured ones by 13% in the median and were mostly too high, most of all in the magnets Fe and FeSn, at 1.7 and 2.6 times the measured."}, "notes": ["BoltzTraP2 interpolated the bands from 1887 irreducible k-points. The sums over the Fermi surface are at 300 K, without spin–orbit coupling. The plasma frequency is Drude's, unscreened. All electrons are taken to have one mean free path λ, which isn't calculated. Correlations that make electrons heavier are left out."], "values": {"plasma_frequency_eV": 3.37, "rms_fermi_velocity_1e5_m_per_s": 3.52, "resistivity_times_mean_free_path_1e-16_ohm_m2": 16.2, "lowest_plasma_frequency_eV": 2.92, "highest_plasma_frequency_eV": 4.12, "resistivity_times_mean_free_path_along_best_axis_1e-16_ohm_m2": 11.4, "resistivity_times_mean_free_path_along_worst_axis_1e-16_ohm_m2": 20.5}, "structure": {"cell": {"a": 5.677, "c": 23.392}, "sites": [["Sr", "3a", 0, 0, 0], ["Sr", "6c", 0, 0, 0.1429], ["Rh", "3b", 0, 0, 0.5], ["Rh", "18h", 0.1606, 0.8394, 0.4018], ["P", "6c", 0, 0, 0.3299]], "relaxed_in": "r²SCAN", "starting_structure": "a guess, made by putting other elements into another crystal's structure, and relaxing or resizing it with learned potentials"}, "ground_state": {"method": "r²SCAN", "program": "dft", "energy_above_hull_meV_per_atom": 0, "magnetic_order": "none"}, "notes_on_the_results": {"notes": ["The plasma frequency is 2.92 eV in the ab plane and 4.12 along c, with a root mean square of 3.37. On their own k-mesh, these sums have 0.64 states per eV and atom at the Fermi level.", "The resistivity times λ is 20.5 × 10⁻¹⁶ Ω m² in the ab plane and 11.4 along c, with a harmonic mean of 16.2."]}, "run_times": {"this_property": ["r²SCAN single point with band energies (12 atoms, 196 k-points, bands at 40 k-points): 19 s on 4 vCPUs (AMD EPYC).", "r²SCAN single point with band energies, 7 runs (12 atoms, 196 k-points): from 11 s (bands at 132 k-points) to 31 s (bands at 944 k-points) on 16 vCPUs (AMD EPYC), summing to 2.8 min.", "BoltzTraP2, band interpolation and Boltzmann transport, 4 runs (12 atoms, 7 bands): from 4 s (40 irreducible k-points) to 26 s (1,887 irreducible k-points) on 4 vCPUs (AMD EPYC), summing to 42 s.", "Together these used 49 vCPU-minutes."]}}